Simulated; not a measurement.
{"property": "nucleation of a metal on a surface: a small cluster, flat against heaped", "metal": "Ir", "atoms": 5, "substrate": "α-cristobalite SiO₂(101) with 4.9 Cl per nm²", "series": ["Ir clusters on α-cristobalite SiO₂(101) with 4.9 Cl per nm², by the number of atoms", "Clusters of 5 atoms on α-cristobalite SiO₂(101) with 4.9 Cl per nm², by the metal", "Clusters of 5 Ir atoms, by the substrate"], "slab": "The slab was cut from the bulk crystal, with two sheets of tetrahedra. Its lowest layers are held at the bulk's places, and their cut bonds are capped with H. Its top was annealed with the learned potential PET-MAD-S 1.6, and r²SCAN+rVV10 then chose among several forms. Its cell has 104 atoms.", "method": "Plane-wave PAW DFT, with a dipole correction, a 2×2 k-mesh and 0.03 eV of Gaussian smearing, from which the energies are extrapolated to none. r²SCAN+rVV10 (cutoff 570 eV) chose the structures. PBEsol (510 eV) and rev-vdW-DF2 (510 eV) relaxed those again wherever they give a value, with no wider search. All are on r²SCAN+rVV10's lattice. In the DFT code each final energy had a search for lower electronic states with collinear spins, which doesn't try every magnetic order. There is no spin–orbit, zero-point or thermal term, and no vibrations were calculated. The free atom is in each method's lowest state, which needn't be the real atom's.", "search": "The learned potentials PET-MAD-S v1.6.0 and PET-OMat-S v1.0.0 (with D3) and a third one relaxed 510 random, grown and altered starts, and any that split or came within 4.3 Å of its periodic image was dropped. r²SCAN+rVV10 at 450 eV on a 1×1 k-mesh shifted off Γ began to relax 22 of their low structures, and went on with 9, of which 3 had the full settings. A potential also chose some of the relaxations' steps, but every structure here ends on DFT's own forces (at most 0.06 eV/Å, or 0.08 in the other relaxed methods).", "definitions": "A cluster is heaped if an atom sits on top of others, or stands over 1.2 Å above one and clearly further from the slab, so an upright one counts. Any other is called flat, and can be tilted, puckered or even three-dimensional. Either may be a saddle. One under which a bond of the slab has parted counts apart, as reacted. Reactions, alloying and defects weren't searched for. But for their difference, the energies are of the lower of flat and heaped, and a positive binding is a gain.", "known_errors": "This method missed our own marks against measurements. In r²SCAN+rVV10, dimers' binding on metals had a median error of 47% (0.09 eV; always guessing the measured median gives 34%), too strong in 6 of 14, with the right sign in 10 of 11 changes over 0.1 eV. Lone atoms' binding, nearly all on metals, had a median error of 26% (0.53 eV; always guessing the measured median gives 15%), too strong in 21 of 26, with the right sign in 48 of 62 changes over 0.1 eV. Whether the flat cluster of six is the lower gave the observed wetting in 50 of 59 pairs, and wrongly said 'wets' in 9 and 'does not wet' in 0, while guessing that metals alone are wetted gets 50. No nitride, silica or passivated face was among these. A search of twice the effort from another seed, on 25 random pairs of this sort, ended over 0.1 eV lower for 8 of 129 structures and as much higher for 1 (by at most 1.2 eV, or 11% of that one's binding against free atoms). It found 6 forms that the first hadn't, and missed 3. With a denser mesh (and a metal one layer thicker) or a wider sheet, the binding per atom of 12 clusters of four against free atoms moved by at most 0.09 eV (2%). Heaped less flat moved by at most 0.11 eV (10% of its mean size), but for one case whose new search missed the lowest heap, by 2.0 eV.", "doubts": ["Some of these results are doubtful; see the notes after them."], "energies_eV": {"binding per atom, against lone adatoms": {"r²SCAN+rVV10": 2.53, "PBEsol": 2.62}, "binding of the last atom, against a lone adatom": {"r²SCAN+rVV10": 4.12, "PBEsol": 4.43}, "energy per atom over the bulk metal": {"r²SCAN+rVV10": 3.45, "PBEsol": 3.45}, "binding per atom, against free atoms": {"r²SCAN+rVV10": 4.12, "PBEsol": 4.92}, "binding against two clusters, of 3 and 2 atoms": {"r²SCAN+rVV10": 5.28}}, "agreement_on_the_sign": {"binding per atom, against lone adatoms": "all 2 methods agree"}, "changes_of_form": ["In rev-vdW-DF2 the heaped cluster reacted with the surface."], "forms_not_found": {"flat": "Of the flat structures that r²SCAN+rVV10 followed, 1 became heaped and 7 reacted with the surface."}, "reacted_over_the_lowest_intact_in_r²SCAN+rVV10_eV": -3.26, "structures_in_r²SCAN+rVV10": {"surface_cell_ang": [[12.86, 0.0], [-2.05, 12.69]], "heaped": {"shape": "three-dimensional", "raised_atoms": 1, "distances_between_neighbours_ang": [2.38, 2.43, 2.46, 2.46, 2.46, 2.48, 2.48, 2.49], "each_atom's_nearest_in_the_slab_ang": ["Cl 2.39", "O 2.18, Si 2.31", "Cl 2.31", "Si 4.53", "Cl 2.42"], "heights_over_the_clean_slab's_highest_atom_but_H_ang": [1.19, 0.15, 0.87, 2.39, 0.57], "largest_move_of_a_slab_atom_but_H_ang": 1.47, "bader_charge_e": 0.03, "atoms'_Hirshfeld_moments_muB": [0.2, 0.9, 0.4, 0.4, 0.9], "moment_of_the_cell_muB": 3.0, "highest_filled_and_lowest_empty_level_on_the_mesh_from_the_vacuum_eV": [-4.54, -3.84], "binding_within_the_cluster_lifted_off_and_frozen_eV": 17.7, "binding_of_that_frozen_cluster_to_the_slab_eV": 2.92, "distance_to_its_periodic_image_ang": 10.0, "atoms_from_its_middle_ang": ["Ir 0.85 -1.50 0.16", "Ir -0.82 1.27 -0.88", "Ir -1.45 -0.97 -0.16", "Ir -0.12 0.44 1.35", "Ir 1.55 0.77 -0.46"], "nearest_slab_atoms_ang": ["O -0.96 1.98 -2.94", "Cl -3.32 -1.14 -1.50", "Si -2.13 0.70 -2.70", "Cl 1.57 -3.43 -1.06", "Cl 3.14 2.34 -1.37", "Si 1.69 -2.49 -2.92"]}, "reacted": {"shape": "planar", "distances_between_neighbours_ang": [2.25, 2.36, 2.36, 2.36, 2.38, 3.3], "each_atom's_nearest_in_the_slab_ang": ["Cl 2.19, Si 2.29", "Si 3.47", "Cl 2.22, Si 2.31", "Cl 2.66, O 3.01", "Cl 2.23, Si 2.33"], "heights_over_the_clean_slab's_highest_atom_but_H_ang": [-0.12, 0.42, 0.4, 0.17, 0.43], "slab_bonds_parted": {"Cl–Si": 3}, "largest_move_of_a_slab_atom_but_H_ang": 2.76, "bader_charge_e": -0.67, "atoms'_Hirshfeld_moments_muB": [0.2, 0.4, 0.4, 1.3, 0.5], "moment_of_the_cell_muB": 3.0, "highest_filled_and_lowest_empty_level_on_the_mesh_from_the_vacuum_eV": [-6.15, -5.51], "distance_to_its_periodic_image_ang": 9.2, "atoms_from_its_middle_ang": ["Ir -2.02 -2.31 -0.38", "Ir -0.55 -0.68 0.16", "Ir 1.80 -0.51 0.14", "Ir 1.56 1.84 -0.09", "Ir -0.79 1.66 0.17"], "nearest_slab_atoms_ang": ["Cl -3.27 -3.81 0.62", "Cl 3.15 -2.07 0.97", "Cl -2.41 2.79 1.18", "Si -1.47 -2.60 -2.59", "Si 2.40 -0.64 -2.09", "Si -1.20 2.35 -2.03", "Cl 3.40 3.71 -0.56", "O 0.03 3.42 -2.15", "O 3.85 0.11 -2.10", "O -2.90 -2.95 -3.34", "O 1.34 0.23 -2.92", "O -0.52 -3.90 -2.85", "O -1.11 1.16 -3.12"]}}, "lone_adatom": {"binding_against_the_free_atom_eV": {"r²SCAN+rVV10": 1.6, "PBEsol": 2.3, "rev-vdW-DF2": 1.76}, "in_r²SCAN+rVV10": {"each_atom's_nearest_in_the_slab_ang": ["Cl 2.26, Cl 2.27"], "heights_over_the_clean_slab's_highest_atom_but_H_ang": [-0.14], "largest_move_of_a_slab_atom_but_H_ang": 0.53, "bader_charge_e": -0.03, "atoms'_Hirshfeld_moments_muB": [1.0], "moment_of_the_cell_muB": 1.0, "highest_filled_and_lowest_empty_level_on_the_mesh_from_the_vacuum_eV": [-4.81, -3.51]}}, "free_atom's_unpaired_electrons": {"r²SCAN+rVV10": 3.0, "PBEsol": 3.0, "rev-vdW-DF2": 3.0, "HSE06+D3(BJ)": 3.0}, "bulk_metal_cohesive_energy_eV": {"r²SCAN+rVV10": 7.58, "PBEsol": 8.38, "rev-vdW-DF2": 7.71}, "clean_slab_in_r²SCAN+rVV10": {"band_edges_from_the_vacuum_on_a_2x2_mesh_through_Gamma_eV": [-8.56, -1.8]}, "other_runs": "Those of the lone adatom, the clean slab and the other references are in this pair's record of two atoms, and each smaller cluster's in its own.", "notes_on_the_results": {"doubts": ["Under the heaped cluster, a slab atom over 4.5 Å away moved by 0.5 Å, so its energy may include a change of the surface itself.", "With 1, 2, 3, 4 and 5 Ir a reacted structure lies lower in r²SCAN+rVV10, so the intact ones that the energies use are only metastable."]}, "run_times": ["relaxations with a learned potential, and not DFT, 4 runs (109 atoms): 1 to 34 s each on one shared H100.", "search for a cluster's structures on the learned potential PET-MAD-S v1.6.0 (109 atoms): 617 s on 8 vCPUs (Intel Xeon).", "search for a cluster's structures on the learned potential PET-OMat-S v1.0.0 (109 atoms): 760 s on 8 vCPUs (AMD EPYC).", "r²SCAN+rVV10 points of a first look at a cluster (first steps chosen on PET-MAD-S v1.6.0, corrected to them), in the DFT code, 8 runs (109 atoms): 269 to 1,052 s each on 8 vCPUs (AMD EPYC, AMD EPYC 9755, Intel Xeon).", "r²SCAN+rVV10 points of a first look at a cluster (first steps chosen on PET-OMat-S v1.0.0, corrected to them), in the DFT code, 7 runs (109 atoms): 348 to 550 s each on 8 vCPUs (AMD EPYC 9755, Intel Xeon).", "r²SCAN+rVV10 points of a first look at a cluster, in the DFT code, 7 runs (109 atoms): 251 to 1,063 s each on 8 vCPUs (AMD EPYC, AMD EPYC 9755, Intel Xeon).", "r²SCAN+rVV10 points that relax a cluster (first steps chosen on PET-MAD-S v1.6.0, corrected to them), in the DFT code, 5 runs (109 atoms): 618 to 2,929 s each on 8 vCPUs (AMD EPYC 9755, Intel Xeon).", "r²SCAN+rVV10 points that relax a cluster, in the DFT code (109 atoms): 149 s on 8 vCPUs (AMD EPYC).", "r²SCAN+rVV10 points that relax a cluster (first steps chosen on PET-OMat-S v1.0.0, corrected to them), in the DFT code, 3 runs (109 atoms): 288 to 1,220 s each on 8 vCPUs (AMD EPYC, Intel Xeon).", "r²SCAN+rVV10 points that relax a cluster, with the search for lower states, in the DFT code (109 atoms): 985 s on 16 vCPUs (Intel Xeon).", "r²SCAN+rVV10 points that relax a cluster, with the search for lower states (first steps chosen on PET-OMat-S v1.0.0, corrected to them), in the DFT code, 2 runs (109 atoms): 556 to 4,476 s each on 16 vCPUs (AMD EPYC 9755, Intel Xeon).", "PBEsol points that relax a cluster, with the search for lower states, in the DFT code (109 atoms): 176 s on 16 vCPUs (AMD EPYC).", "rev-vdW-DF2 points that relax a cluster, with the search for lower states, in the DFT code (109 atoms): 331 s on 16 vCPUs (Intel Xeon 6975P-C).", "r²SCAN+rVV10 single points of a cluster lifted off its slab, with the search for lower states, in the DFT code (5 atoms): 1,478 s on 8 vCPUs (AMD EPYC 9755)."]}